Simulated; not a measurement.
{"title": "La dissolved in Ti₂AlN", "series": ["Guests in Ti₂AlN, on the Al site", "Guests in Ti₂AlN, on the Ti site", "La in conducting nitrides, on a metal's site"], "method": "Plane-wave PAW DFT in our DFT code, in a neutral periodic cell of the ideal crystal, of fixed size, at 0 K, with no zero-point energy or spin–orbit coupling. The learned potential PET-OMat-S 1.0 proposed starting structures, and gives none of the values. r²SCAN relaxed them with quicker settings: a 2×2×2 k-mesh, a smearing of 0.2 eV, coarser grids, larger cores for a host's late metals, and plane waves that fade out around 390 eV. r²SCAN's energies are single points at those structures, on a 6×6×5 mesh (interpolated from a coarser one) with that cutoff at 510 eV and a search for lower electronic and magnetic states, and are extrapolated from a smearing of 0.1 eV to none. PBEsol, RPBE and optB86b-vdW gave single points on the coarse mesh, with spin only where r²SCAN has moments and with those structures stretched to each one's own lattice, and take r²SCAN's correction for the mesh.", "definitions": "A solution energy is that of putting one guest atom in the crystal, and is positive where that costs energy. The guest comes from double hexagonal close-packed La. A removed host atom joins its own pure element (hexagonal close-packed Ti; face-centred cubic Al; N₂ gas), so energies for different sites aren't for one equilibrium. A relaxation volume is by how much the defect would swell the crystal at a fixed shape (which the bulk modulus also assumes), from the cell's pressure. The strain energy is roughly what that swelling would take off the solution energy, and hasn't been taken off.", "known_errors": "These solution energies haven't been checked against measurements. In tests, a final mesh 1.6 times as dense moved 9 solution energies by 0.03 eV on average (0.9% of their size, and 0.06 eV at most). Cells of twice the size moved 15 solution energies by 0.05 eV on average (1.4% of their size, and 0.19 eV at most). VASP in our DFT code's place moved 9 solution energies by 0.01 eV on average (0.3% of their size, and 0.03 eV at most).", "host": {"name": "Ti₂AlN", "structure": "layered MAX phase", "space_group": "P6_3/mmc (194)", "r²SCAN lattice constants, Å": [2.977, 2.977, 13.621], "r²SCAN bulk modulus, GPa": 167, "supercell": "128 sites, at least 11.91 Å from their images", "formation energy, eV per atom": {"r²SCAN": -1.3, "PBEsol": -1.29, "RPBE": -1.07, "optB86b-vdW": -1.28}, "r²SCAN mean Bader charges, e": {"Ti": 1.36, "Al": -0.84, "N": -1.88}}, "sites": {"on the Ti site": {"solution energy, eV": {"against pure Ti": {"r²SCAN": 3.65, "PBEsol": 3.63, "RPBE": 3.36, "optB86b-vdW": 3.45}}, "agreement": "r²SCAN, PBEsol, RPBE and optB86b-vdW put it from 3.36 to 3.65 eV, a spread of 8% of r²SCAN's value.", "in r²SCAN": {"guest's nearest atoms' distances, Å": {"N": [2.52, 2.52, 2.52], "Al": [2.93, 2.93, 2.94], "Ti": [3.11, 3.11, 3.11, 3.11, 3.11, 3.11]}, "guest's moment, μB": 0.06, "relaxation volume, Å³": 17.6, "those distances in the perfect crystal, Å": {"N": [2.08, 2.08, 2.08]}, "guest's distance from the site, Å": 0.61, "largest move of a host atom, Å": 0.67, "strain energy of the fixed cell, eV": 0.1, "atoms around the guest (x y z from it, Å)": "N 0.00 1.78 1.78; N 1.54 -0.89 1.78; N -1.55 -0.89 1.78; Al 0.00 -2.37 -1.72; Al 2.06 1.19 -1.72; Al -2.06 1.19 -1.72; Ti 1.52 2.63 0.64; Ti 3.04 0.00 0.64; Ti -1.52 -2.63 0.64; Ti 1.52 -2.63 0.64; Ti -3.04 0.00 0.64; Ti -1.52 2.63 0.64; Ti 1.47 0.85 2.89; Ti 0.00 -1.70 2.89; Ti -1.48 0.85 2.89"}}, "on the Al site": {"solution energy, eV": {"against pure Al": {"r²SCAN": 3.01, "PBEsol": 2.74, "RPBE": 2.89, "optB86b-vdW": 2.77}}, "agreement": "r²SCAN, PBEsol, RPBE and optB86b-vdW put it from 2.74 to 3.01 eV, a spread of 9% of r²SCAN's value.", "in r²SCAN": {"guest's nearest atoms' distances, Å": {"Ti": [2.86, 2.86, 2.89, 2.89, 2.89, 2.89], "Al": [3.11, 3.11, 3.12, 3.12, 3.12, 3.12]}, "guest's Bader charge, e": -0.15, "guest's Bader volume, Å³": 24.6, "guest's moment, μB": 0.0, "relaxation volume, Å³": 11.5, "those distances in the perfect crystal, Å": {"Ti": [2.82, 2.82, 2.82, 2.82, 2.82, 2.82], "Al": [2.98, 2.98, 2.98, 2.98, 2.98, 2.98]}, "guest's distance from the site, Å": 0.02, "largest move of a host atom, Å": 0.15, "strain energy of the fixed cell, eV": 0.04, "atoms around the guest (x y z from it, Å)": "Ti -1.49 -0.86 -2.29; Ti -1.49 -0.86 2.29; Ti 0.02 1.75 -2.29; Ti 1.53 -0.86 -2.29; Ti 0.02 1.75 2.29; Ti 1.53 -0.86 2.29; Al -3.11 -0.03 0.00; Al -1.58 -2.67 0.00; Al -1.50 2.73 0.00; Al 1.62 -2.67 0.00; Al 1.53 2.72 0.00; Al 3.12 -0.04 0.00"}}}, "run_times": ["r²SCAN relaxation of the perfect supercell, in our DFT code (128 atoms): 70 s on 16 vCPUs (AMD EPYC).", "r²SCAN single points at the full cutoff, on the fine mesh with a search for lower electronic states, and on the coarse mesh, in our DFT code (128 atoms): 373 s on 32 vCPUs (AMD EPYC).", "single points in PBEsol, RPBE, optB86b-vdW, in our DFT code (128 atoms): 147 s on 8 vCPUs (AMD EPYC).", "relaxations of a reference crystal or molecule in each functional, in our DFT code, 10 runs (1 to 8 atoms): 6 to 39 s each on 8 vCPUs (AMD EPYC, Intel Xeon).", "a search for single sites' forms with the learned potential PET-OMat-S 1.0, which only proposes structures, 2 runs (128 atoms): 56 to 64 s each on 4 vCPUs (Intel Xeon).", "r²SCAN relaxations of one site, in our DFT code, 2 runs (128 atoms): 104 to 143 s each on 8 vCPUs (AMD EPYC 9755).", "r²SCAN single points at the full cutoff, on the fine mesh with a search for lower electronic states, and on the coarse mesh, in our DFT code, 2 runs (128 atoms): 40 to 73 s each on one H100.", "single points in PBEsol, RPBE, optB86b-vdW, in our DFT code, 2 runs (128 atoms): 12 to 35 s each on one H100."]}